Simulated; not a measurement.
{"series": "Wet etching by water, helped by NH₃, with 3 further water molecules: Ge–GeH₃, with H or OH on the centre", "what_changes": "the number of OH groups on the centre", "about": "These values are gathered from the members' own records, and the series may have further members that aren't given here. A pair of members is compared in the methods that have both. The methods disagree on it if two put it in opposite orders, each by more than any stated margin, and it's otherwise too close to tell if one is within that margin. Signs are counted likewise. A percentage is null where the mean size is within the margin. Agreement between methods doesn't show that they're right.", "quantities": [{"quantity": "the free-energy barrier at 25 °C, in kJ/mol, as the largest rise from the separate reactants, their complex or an intermediate", "methods_and_checks": ["Each cluster is a free molecule, whose name gives the bond that breaks after a dash, or as atoms 1 and 2 of its SMILES, and one step's rate isn't a film's etch rate. The functionals' values are def2-TZVPD single points by PySCF 2.15.1, in SMD water unless another continuum is named, on B3LYP-D4's structures, which a learned potential proposed, and with B3LYP-D4's vibrations. Any CCSD(T) is Psi4 1.11's DLPNO, with MP2's correction to the basis limit and ωB97M-V's solvation. The separate reactants are the cluster alone, and the etchant with its waters, each at 1 mol/L but for water, which is pure. Every method's barrier is along the path whose top is the lowest found by ωB97M-V, though it may start from a minimum beside that path, and every method's highest free energy is on that same path, which needn't be the lowest by the other methods. These calculations missed their check against measurements. ωB97M-V's barriers are 13 kJ/mol (17%) off on average for molecules in water, and order 49 of 53 clearly different pairs rightly, but its differences are about as far off as the measured ones are large. Against films' etch rates it's 27 kJ/mol (30%) off for Si, Ge and their compounds, and 44 (54%) too low for metals' oxides. It orders only 24 of 35 clear pairs of films rightly, and wrongly makes nitride faster than silica in dilute HF, and Ge slower than Si in H₂O₂.", "Water's own path also runs in such a bath, so a barrier above water's doesn't mean that this etchant slows the step."], "members": [{"member": "GeH₃–GeH₃", "note": "Direct.", "ωB97M-V": 139.0, "PBE0-D3(BJ)": 127.5, "r²SCAN-D4": 119.8, "LC-ωPBE-D3(BJ)": 140.5, "ωB97M-V in C-PCM": 138.9}, {"member": "GeH₂(OH)–GeH₃", "note": "Associative.", "ωB97M-V": 116.9, "PBE0-D3(BJ)": 107.2, "r²SCAN-D4": 98.5, "LC-ωPBE-D3(BJ)": 119.8, "ωB97M-V in C-PCM": 114.6}, {"member": "GeH(OH)₂–GeH₃", "note": "Associative.", "ωB97M-V": 107.7, "PBE0-D3(BJ)": 98.8, "r²SCAN-D4": 92.7, "LC-ωPBE-D3(BJ)": 114.1, "ωB97M-V in C-PCM": 98.5}, {"member": "Ge(OH)₃–GeH₃", "note": "Associative.", "ωB97M-V": 112.0, "PBE0-D3(BJ)": 102.8, "r²SCAN-D4": 94.1, "LC-ωPBE-D3(BJ)": 116.7, "ωB97M-V in C-PCM": 102.8}], "agreement": {"margin": 4.0, "all methods": {"on_each_member's_sign": {"agree": 4, "disagree": 0}, "on_each_pair's_order": {"agree": 4, "disagree": 0, "too_close_to_tell": 2}}, "PBE0-D3(BJ) against ωB97M-V": {"on_each_member's_sign": {"agree": 4, "disagree": 0}, "on_each_pair's_order": {"agree": 5, "disagree": 0, "too_close_to_tell": 1}, "mean_difference": -9.83, "mean_absolute_difference_as_percent_of_the_mean_size": 8.3, "mean_absolute_difference_in_changes_between_members_as_percent_of_their_mean_size": 8.4}, "r²SCAN-D4 against ωB97M-V": {"on_each_member's_sign": {"agree": 4, "disagree": 0}, "on_each_pair's_order": {"agree": 5, "disagree": 0, "too_close_to_tell": 1}, "mean_difference": -17.6, "mean_absolute_difference_as_percent_of_the_mean_size": 14.8, "mean_absolute_difference_in_changes_between_members_as_percent_of_their_mean_size": 13.3}, "LC-ωPBE-D3(BJ) against ωB97M-V": {"on_each_member's_sign": {"agree": 4, "disagree": 0}, "on_each_pair's_order": {"agree": 4, "disagree": 0, "too_close_to_tell": 2}, "mean_difference": 3.87, "mean_absolute_difference_as_percent_of_the_mean_size": 3.3, "mean_absolute_difference_in_changes_between_members_as_percent_of_their_mean_size": 16.7}, "ωB97M-V in C-PCM against ωB97M-V": {"on_each_member's_sign": {"agree": 4, "disagree": 0}, "on_each_pair's_order": {"agree": 6, "disagree": 0}, "mean_difference": -5.2, "mean_absolute_difference_as_percent_of_the_mean_size": 4.4, "mean_absolute_difference_in_changes_between_members_as_percent_of_their_mean_size": 34.6}}}, {"quantity": "the path's highest free energy above the separate reactants at 25 °C, in kJ/mol", "methods_and_checks": ["Each cluster is a free molecule, whose name gives the bond that breaks after a dash, or as atoms 1 and 2 of its SMILES, and one step's rate isn't a film's etch rate. The functionals' values are def2-TZVPD single points by PySCF 2.15.1, in SMD water unless another continuum is named, on B3LYP-D4's structures, which a learned potential proposed, and with B3LYP-D4's vibrations. Any CCSD(T) is Psi4 1.11's DLPNO, with MP2's correction to the basis limit and ωB97M-V's solvation. The separate reactants are the cluster alone, and the etchant with its waters, each at 1 mol/L but for water, which is pure. Every method's barrier is along the path whose top is the lowest found by ωB97M-V, though it may start from a minimum beside that path, and every method's highest free energy is on that same path, which needn't be the lowest by the other methods. These calculations missed their check against measurements. ωB97M-V's barriers are 13 kJ/mol (17%) off on average for molecules in water, and order 49 of 53 clearly different pairs rightly, but its differences are about as far off as the measured ones are large. Against films' etch rates it's 27 kJ/mol (30%) off for Si, Ge and their compounds, and 44 (54%) too low for metals' oxides. It orders only 24 of 35 clear pairs of films rightly, and wrongly makes nitride faster than silica in dilute HF, and Ge slower than Si in H₂O₂.", "Water's own path also runs in such a bath, so a barrier above water's doesn't mean that this etchant slows the step."], "members": [{"member": "GeH₃–GeH₃", "ωB97M-V": 139.0, "PBE0-D3(BJ)": 127.5, "r²SCAN-D4": 119.8, "LC-ωPBE-D3(BJ)": 140.5, "ωB97M-V in C-PCM": 138.9}, {"member": "GeH₂(OH)–GeH₃", "ωB97M-V": 116.9, "PBE0-D3(BJ)": 107.2, "r²SCAN-D4": 98.5, "LC-ωPBE-D3(BJ)": 119.8, "ωB97M-V in C-PCM": 114.6}, {"member": "GeH(OH)₂–GeH₃", "ωB97M-V": 107.7, "PBE0-D3(BJ)": 98.8, "r²SCAN-D4": 92.7, "LC-ωPBE-D3(BJ)": 114.1, "ωB97M-V in C-PCM": 98.5}, {"member": "Ge(OH)₃–GeH₃", "ωB97M-V": 112.0, "PBE0-D3(BJ)": 102.8, "r²SCAN-D4": 94.1, "LC-ωPBE-D3(BJ)": 116.7, "ωB97M-V in C-PCM": 102.8}], "agreement": {"margin": 4.0, "all methods": {"on_each_member's_sign": {"agree": 4, "disagree": 0}, "on_each_pair's_order": {"agree": 4, "disagree": 0, "too_close_to_tell": 2}}, "PBE0-D3(BJ) against ωB97M-V": {"on_each_member's_sign": {"agree": 4, "disagree": 0}, "on_each_pair's_order": {"agree": 5, "disagree": 0, "too_close_to_tell": 1}, "mean_difference": -9.83, "mean_absolute_difference_as_percent_of_the_mean_size": 8.3, "mean_absolute_difference_in_changes_between_members_as_percent_of_their_mean_size": 8.4}, "r²SCAN-D4 against ωB97M-V": {"on_each_member's_sign": {"agree": 4, "disagree": 0}, "on_each_pair's_order": {"agree": 5, "disagree": 0, "too_close_to_tell": 1}, "mean_difference": -17.6, "mean_absolute_difference_as_percent_of_the_mean_size": 14.8, "mean_absolute_difference_in_changes_between_members_as_percent_of_their_mean_size": 13.3}, "LC-ωPBE-D3(BJ) against ωB97M-V": {"on_each_member's_sign": {"agree": 4, "disagree": 0}, "on_each_pair's_order": {"agree": 4, "disagree": 0, "too_close_to_tell": 2}, "mean_difference": 3.87, "mean_absolute_difference_as_percent_of_the_mean_size": 3.3, "mean_absolute_difference_in_changes_between_members_as_percent_of_their_mean_size": 16.7}, "ωB97M-V in C-PCM against ωB97M-V": {"on_each_member's_sign": {"agree": 4, "disagree": 0}, "on_each_pair's_order": {"agree": 6, "disagree": 0}, "mean_difference": -5.2, "mean_absolute_difference_as_percent_of_the_mean_size": 4.4, "mean_absolute_difference_in_changes_between_members_as_percent_of_their_mean_size": 34.6}}}]}